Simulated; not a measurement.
{"series": "3 layers of BN, stacked as Ab Ca Ab", "what_changes": "the vertical field", "about": "These values are gathered from the members' own records, and the series may have further members that aren't given here. A pair of members is compared in the methods that have both. The methods disagree on it if two put it in opposite orders, each by more than any stated margin, and it's otherwise too close to tell if one is within that margin. Signs are counted likewise. A percentage is null where the mean size is within the margin. Agreement between methods doesn't show that they're right.", "quantities": [{"quantity": "the gap in the stack, in eV", "methods_and_checks": ["Plane-wave PAW DFT in VASP, for free-standing layers with static nuclei, each in its method's own structure. Any values in HSE06 or the RPA are instead single points on the r²SCAN+rVV10 structures. Each layer's type of structure is assumed, and it may never have been made in that form. A stacking's letters are its planes' sites from the bottom, with capitals for the anions and a space between layers. A step is the electrostatic potential in the vacuum above less that below. The response to a field wasn't checked against measurements. The atoms are held."], "members": [{"member": "−2 V/nm", "LDA": 4.086}, {"member": "−1 V/nm", "LDA": 4.231}, {"member": "−0.4 V/nm", "r²SCAN+rVV10": 5.019, "rev-vdW-DF2": 4.391, "LDA": 4.27}, {"member": "0 V/nm", "r²SCAN+rVV10": 5.028, "rev-vdW-DF2": 4.399, "LDA": 4.277, "HSE06": 5.754}, {"member": "+0.4 V/nm", "r²SCAN+rVV10": 5.019, "rev-vdW-DF2": 4.391, "LDA": 4.27}, {"member": "+1 V/nm", "LDA": 4.231}, {"member": "+2 V/nm", "LDA": 4.086}], "agreement": {"margin": 0.003, "all methods": {"on_each_member's_sign": {"agree": 3, "disagree": 0}, "on_each_pair's_order": {"agree": 2, "disagree": 0, "too_close_to_tell": 1}}, "r²SCAN+rVV10 against LDA": {"on_each_member's_sign": {"agree": 3, "disagree": 0}, "on_each_pair's_order": {"agree": 2, "disagree": 0, "too_close_to_tell": 1}, "mean_difference": 0.75, "mean_absolute_difference_as_percent_of_the_mean_size": 17.5, "mean_absolute_difference_in_changes_between_members_as_percent_of_their_mean_size": 28.6}, "rev-vdW-DF2 against LDA": {"on_each_member's_sign": {"agree": 3, "disagree": 0}, "on_each_pair's_order": {"agree": 2, "disagree": 0, "too_close_to_tell": 1}, "mean_difference": 0.121, "mean_absolute_difference_as_percent_of_the_mean_size": 2.8, "mean_absolute_difference_in_changes_between_members_as_percent_of_their_mean_size": 14.3}}}]}